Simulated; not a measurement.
{"material": "Fdd2 Ag₂O₃(110) on Fm-3m PbS(111)", "family": "junctions of semiconductors and insulators", "design": {"substrate": "PbS", "film": "Ag2O3", "fit": 1}, "method": "One abrupt interface between two stoichiometric slabs in vacuum, at 0 K, with the film strained to the substrate. Indices are on the axes of each space group's standard setting. Each crystal was relaxed beforehand in r²SCAN+rVV10 in VASP. The learned potential PET-MAD ranked its faces and endings, and with D3 chose the arrangement, and but for magnetic metals and some other magnets set the film's thinning and inner displacements and each slab's far face, which DFT holds as they are. r²SCAN+rVV10 in our DFT code (PAW, 480 eV, dipole correction) relaxed up to 6 Å on each side of the interface, and the same atoms of each slab alone, for up to three pairs of endings. The values are those of the pair with the highest work of separation less the cost of its two cuts, which is the potential's less what the bare slabs gain in DFT. Band edges are those of the unstrained bulk crystals in HSE06, plus any spin–orbit shift, lined up by the atoms' potentials in each slab's middle, and followed to the interface along any field there. The spin–orbit shifts of PbS are HSE06's own, on that build. They're how far the whole zone's edges move, against the mean potential, when the coupling is turned on. The spin–orbit shifts of Ag₂O₃ are from r²SCAN in VASP.", "check_against_measurements": {"summary": "The valence offsets were compared with published measurements on 103 pairs, whatever face was measured, and the conduction offsets on 40, many of them derived from measured gaps. They were 0.91 and 0.93 eV off (root mean square). Half of the valence offsets were within 0.38 eV, but 19 missed by over 1 eV, and the worst by 3.9 eV. Sorted afterwards, those with a face that is said to be made neutral by a partly filled plane, or with a warning of a field, did no better than predicting no change, and those with a gap of over 6 eV were about 1.2 eV off. The work and the dipole are unchecked. About a fifth of the library was added after this comparison: most of its magnets, ordered alloys and semimetals, every crystal of over 24 atoms, and those with Pr, Nd or a noble gas.", "properties": {"valence offset": {"bar": "missed, with a mean error in a change of 0.92 eV, against a bar of 0.35 and 1.76 for predicting no change", "least_change_taken_as_resolved": "0.95 eV"}, "conduction offset": {"bar": "missed, with a mean error in a change of 0.70 eV, against a bar of 0.35 and 1.42 for predicting no change", "least_change_taken_as_resolved": "0.95 eV"}}}, "known_limit": "Our DFT code often warns that a k-mesh, which is shifted off Γ, lacks the crystal's symmetry. For 107 bulk crystals with that warning, the HSE06 gaps were within 0.1 eV of VASP's. Its effect on the slabs is untested.", "warnings": ["Nothing tests how far the two crystals would react in time, or whether this interface could be grown. Other faces, endings or oxygen contents can give very different values."], "caution": "Some of these results are doubtful; see the notes after them.", "substrate": {"formula": "PbS", "space_group": "Fm-3m", "lattice_lengths_A": [5.944, 5.944, 5.944], "face": "(111)", "cells_in_the_ending": 2, "outer_planes_before_relaxing": "Pb, S₂ at 1.7 Å", "on_the_relaxed_bare_face": "each element's outermost atom lies at a depth of 0.0 Å for Pb and 1.3 Å for S", "hse06_gap_eV": 0.3, "r2scan_rvv10_gap_without_spin_orbit_coupling_eV": 0.59, "spin_orbit_coupling_included": true, "bare_ionisation_energy_eV": 4.01, "bare_electron_affinity_eV": 3.71}, "film": {"formula": "Ag2O3", "space_group": "Fdd2", "lattice_lengths_A": [10.478, 12.9, 3.621], "face": "(110)", "cells_in_the_ending": 1, "outer_planes_before_relaxing": "O, Ag at 0.7 Å, AgO₂ at 1.4 Å, AgO₂ at 2.7 Å (the cut goes through a plane of O₂, and leaves it partly filled, with O)", "on_the_relaxed_bare_face": "each element's outermost atom lies at a depth of 0.0 Å for O and 0.8 Å for Ag", "note": "The lattice lengths are the unstrained crystal's, and the bare levels the strained film's.", "hse06_gap_eV": 1.67, "r2scan_rvv10_gap_without_spin_orbit_coupling_eV": 0.71, "spin_orbit_coupling_included": true, "bare_ionisation_energy_eV": 7.98, "bare_electron_affinity_eV": 6.31}, "fit": "2 cells of Ag₂O₃(110) on 4 of PbS(111), with [001] along [1-21], in 61.2 Å² and 176 atoms; the film is strained by +1.2% and +0.5% in the plane and −0.9% along its normal", "values": {"valence_offset_eV": -1.56, "conduction_offset_eV": -0.19, "work_of_separation_J_per_m2": 1.6, "shortest_distance_across_A": 2.26, "interface_dipole_eV": 2.41, "alignment": "staggered (type II), with the lower conduction edge in Ag₂O₃ and the higher valence edge in PbS"}, "standard_errors": {"valence_offset_eV": 0.2, "conduction_offset_eV": 0.2, "interface_dipole_eV": 0.2}, "definitions": {"valence_offset_eV": "The film's valence edge less the substrate's.", "conduction_offset_eV": "The film's conduction edge less the substrate's.", "work_of_separation_J_per_m2": "The energy to part the interface into two relaxed slabs, with the film still strained.", "shortest_distance_across_A": "The shortest distance between an atom of the substrate and one of the film.", "interface_dipole_eV": "How far joining raises the film's levels against the substrate's, from where a common vacuum level puts them.", "standard_errors": "Rough allowances for tied endings, a field in a slab, charge in r²SCAN's bands or a semimetal's gap on the k-mesh. They aren't statistical, and leave out the method's own error."}, "search": ["the learned potential PET-MAD, with D3's dispersion, relaxed 32 placings, and has a work of separation of 1.80 J/m² for this one", "PbS(111) is made neutral by a partly filled outer plane, and ends, before relaxing and in 2 cells of its face, in Pb, S₂ at 1.7 Å", "Ag₂O₃ ends, before relaxing and in one cell of its face, in O, Ag at 0.7 Å, AgO₂ at 1.4 Å, AgO₂ at 2.7 Å (the cut goes through a plane of O₂, and leaves it partly filled, with O)"], "other_endings": [], "bonding": "shortest distance across 2.26 Å (O–Pb, the film's atom first); contacts within 1.17 times their covalent radii and 0.7 Å of both atoms' shortest: O–Pb 8.2 per nm² at 2.26–2.38 Å, Ag–S 1.6 per nm² at 2.35 Å", "structure": {"cell_A": [[0.0, 7.28, 0.0], [-8.407, 0.0, 0.0], [0.0, 0.0, 64.0]], "symbols": "Pb S S Pb Pb S S Pb Pb S S Pb Pb S S Pb Pb S S Pb Pb S S Pb Pb S S Pb Pb S S Pb Pb S S Pb Pb S S Pb Pb S S Pb Pb S S Pb Pb S S Pb Pb S S Pb O Ag O Ag O O Ag O Ag O O Ag O Ag O O Ag O Ag O O Ag O Ag O O Ag O Ag O O Ag O Ag O O Ag O Ag O O Ag O Ag O O Ag O Ag O O Ag O Ag O O Ag O Ag O O Ag O Ag O O Ag O Ag O O Ag O Ag O O Ag O Ag O O Ag O Ag O O Ag O Ag O O Ag O Ag O O Ag O Ag O O Ag O Ag O O Ag O Ag O O Ag O Ag O O Ag O Ag O", "substrate_atoms": 56, "positions_from_the_learned_potential_A": [[-2.1, 6.24, 7.73], [-4.2, 5.03, 9.04], [-2.11, 1.09, 9.24], [-4.21, 0.05, 10.88], [-2.1, 3.64, 10.88], [-2.1, 5.99, 12.65], [-4.2, 2.51, 12.55], [-2.1, 1.21, 14.33], [-4.2, 4.85, 14.33], [-4.2, 0.0, 16.05], [-2.1, 3.64, 16.05], [-4.2, 2.43, 17.76], [-2.1, 6.07, 17.76], [-2.1, 1.21, 19.48], [-4.2, 4.85, 19.48], [-2.1, 3.64, 21.19], [-4.2, 0.0, 21.19], [-4.2, 2.43, 22.91], [-2.1, 6.07, 22.91], [-4.2, 4.85, 24.63], [-2.1, 1.21, 24.63], [-2.11, 3.68, 26.2], [-4.21, 7.27, 26.18], [-2.1, 6.01, 28.06], [-4.32, 2.39, 28.13], [-4.2, 4.82, 29.45], [-2.12, 1.29, 29.56], [-2.33, 3.58, 31.35], [-6.3, 6.24, 7.73], [-8.41, 5.03, 9.04], [-6.31, 1.09, 9.24], [-0.0, 0.05, 10.88], [-6.3, 3.64, 10.88], [-6.31, 5.99, 12.65], [-8.41, 2.51, 12.55], [-6.3, 1.21, 14.33], [-8.41, 4.85, 14.33], [0.0, 0.0, 16.05], [-6.3, 3.64, 16.05], [0.0, 2.43, 17.76], [-6.3, 6.07, 17.76], [-6.3, 1.21, 19.48], [-8.41, 4.85, 19.48], [-6.3, 3.64, 21.19], [0.0, 0.0, 21.19], [0.0, 2.43, 22.91], [-6.3, 6.07, 22.91], [0.0, 4.85, 24.63], [-6.3, 1.21, 24.63], [-6.32, 3.63, 26.21], [-8.38, 7.27, 26.18], [-6.34, 6.09, 28.21], [-8.34, 2.44, 28.12], [-8.39, 4.86, 29.56], [-6.35, 1.19, 29.58], [-6.75, 3.01, 32.12], [-6.06, 0.25, 56.27], [-6.23, 2.05, 55.58], [-3.72, 2.15, 54.93], [-1.7, 1.89, 54.66], [-8.14, 1.32, 54.73], [-6.14, 3.06, 53.66], [-4.2, 3.53, 53.58], [-2.2, 0.2, 53.44], [-7.44, 0.8, 52.92], [-0.42, 2.0, 52.19], [-4.56, 1.17, 52.11], [-1.75, 0.71, 51.51], [-6.96, 0.26, 50.99], [-4.98, 3.5, 50.72], [-3.02, 2.97, 50.7], [-1.11, 1.15, 49.63], [-7.52, 1.65, 49.59], [-5.56, 2.06, 49.38], [-2.34, 2.58, 48.84], [-3.71, 0.17, 48.14], [-7.91, 2.93, 48.15], [-5.08, 2.54, 47.47], [-1.9, 2.06, 46.93], [-8.33, 1.68, 46.7], [-6.36, 1.15, 46.67], [-4.45, 2.97, 45.6], [-2.46, 3.47, 45.57], [-0.5, 0.24, 45.35], [-5.68, 0.76, 44.81], [-7.05, 1.99, 44.11], [-2.84, 1.11, 44.12], [-0.01, 0.72, 43.44], [-5.24, 0.24, 42.91], [-3.26, 3.5, 42.67], [-1.29, 2.97, 42.64], [-7.79, 1.15, 41.57], [-5.8, 1.65, 41.54], [-3.84, 2.06, 41.32], [-0.61, 2.58, 40.78], [-1.99, 0.17, 40.09], [-6.18, 2.93, 40.1], [-3.35, 2.54, 39.41], [-0.18, 2.06, 38.88], [-6.6, 1.68, 38.64], [-4.63, 1.15, 38.61], [-2.7, 2.97, 37.56], [-0.73, 3.5, 37.53], [-7.17, 0.26, 37.26], [-3.97, 0.74, 36.75], [-5.31, 2.05, 36.11], [-1.1, 1.07, 36.01], [-6.76, 0.92, 35.39], [-3.47, 0.23, 34.84], [-1.46, 3.41, 34.65], [-7.93, 3.07, 34.37], [-5.98, 1.34, 33.51], [-3.95, 1.65, 33.46], [-2.01, 2.11, 33.15], [-2.44, 7.17, 31.43], [-4.4, 2.89, 31.99], [-6.06, 3.89, 56.27], [-6.23, 5.69, 55.58], [-3.72, 5.79, 54.93], [-1.7, 5.53, 54.66], [-8.14, 4.96, 54.73], [-6.14, 6.7, 53.66], [-4.2, 7.17, 53.58], [-2.2, 3.84, 53.44], [-7.44, 4.44, 52.92], [-0.42, 5.64, 52.19], [-4.56, 4.81, 52.11], [-1.75, 4.35, 51.51], [-6.96, 3.9, 50.99], [-4.98, 7.14, 50.72], [-3.02, 6.61, 50.7], [-1.11, 4.79, 49.63], [-7.52, 5.29, 49.59], [-5.56, 5.7, 49.38], [-2.34, 6.22, 48.84], [-3.71, 3.81, 48.14], [-7.91, 6.57, 48.15], [-5.08, 6.18, 47.47], [-1.9, 5.7, 46.93], [-8.33, 5.32, 46.7], [-6.36, 4.79, 46.67], [-4.45, 6.61, 45.6], [-2.46, 7.11, 45.57], [-0.5, 3.88, 45.35], [-5.68, 4.4, 44.81], [-7.05, 5.63, 44.11], [-2.84, 4.75, 44.12], [-0.01, 4.36, 43.44], [-5.24, 3.88, 42.91], [-3.26, 7.14, 42.67], [-1.29, 6.61, 42.64], [-7.79, 4.79, 41.57], [-5.8, 5.29, 41.54], [-3.84, 5.7, 41.32], [-0.61, 6.22, 40.78], [-1.99, 3.81, 40.09], [-6.18, 6.57, 40.1], [-3.35, 6.18, 39.41], [-0.18, 5.7, 38.88], [-6.6, 5.32, 38.64], [-4.63, 4.79, 38.61], [-2.72, 6.6, 37.54], [-0.74, 7.12, 37.5], [-7.18, 3.88, 37.28], [-3.97, 4.36, 36.76], [-5.33, 5.59, 36.05], [-1.08, 4.75, 36.05], [-6.73, 4.37, 35.36], [-3.43, 3.83, 34.87], [-1.5, 7.08, 34.56], [-7.9, 6.78, 34.39], [-6.0, 4.68, 33.51], [-3.99, 5.22, 33.52], [-2.09, 5.76, 33.06], [-6.39, 6.66, 33.01], [-4.59, 6.5, 32.12]], "relaxed_positions_A": [[-2.1, 6.24, 7.73], [-4.2, 5.03, 9.04], [-2.11, 1.09, 9.24], [-4.21, 0.05, 10.88], [-2.1, 3.64, 10.88], [-2.1, 5.99, 12.65], [-4.2, 2.51, 12.55], [-2.1, 1.21, 14.33], [-4.2, 4.85, 14.33], [-4.2, 0.0, 16.05], [-2.1, 3.64, 16.05], [-4.2, 2.43, 17.76], [-2.1, 6.07, 17.76], [-2.1, 1.21, 19.48], [-4.2, 4.85, 19.48], [-2.1, 3.64, 21.19], [-4.2, 0.0, 21.19], [-4.2, 2.43, 22.91], [-2.1, 6.07, 22.91], [-4.2, 4.85, 24.63], [-2.1, 1.21, 24.63], [-2.12, 3.66, 26.25], [-4.24, 7.27, 26.21], [-2.08, 6.01, 28.02], [-4.31, 2.36, 28.1], [-4.21, 4.83, 29.45], [-2.11, 1.3, 29.59], [-2.35, 3.55, 31.28], [-6.3, 6.24, 7.73], [-8.41, 5.03, 9.04], [-6.31, 1.09, 9.24], [-0.0, 0.05, 10.88], [-6.3, 3.64, 10.88], [-6.31, 5.99, 12.65], [-8.41, 2.51, 12.55], [-6.3, 1.21, 14.33], [-8.41, 4.85, 14.33], [0.0, 0.0, 16.05], [-6.3, 3.64, 16.05], [0.0, 2.43, 17.76], [-6.3, 6.07, 17.76], [-6.3, 1.21, 19.48], [-8.41, 4.85, 19.48], [-6.3, 3.64, 21.19], [0.0, 0.0, 21.19], [0.0, 2.43, 22.91], [-6.3, 6.07, 22.91], [0.0, 4.85, 24.63], [-6.3, 1.21, 24.63], [-6.31, 3.63, 26.22], [-8.35, 7.27, 26.22], [-6.35, 6.05, 28.18], [-8.32, 2.44, 28.1], [-8.38, 4.9, 29.59], [-6.33, 1.11, 29.56], [-6.78, 2.99, 32.11], [-6.04, 0.27, 56.25], [-6.21, 2.07, 55.56], [-3.71, 2.17, 54.91], [-1.69, 1.91, 54.64], [-8.12, 1.34, 54.71], [-6.13, 3.08, 53.64], [-4.19, 3.55, 53.56], [-2.19, 0.22, 53.42], [-7.42, 0.82, 52.9], [-0.41, 2.02, 52.17], [-4.54, 1.19, 52.09], [-1.73, 0.74, 51.49], [-6.94, 0.28, 50.97], [-4.97, 3.52, 50.7], [-3.0, 3.0, 50.68], [-1.09, 1.17, 49.61], [-7.51, 1.67, 49.57], [-5.54, 2.08, 49.36], [-2.32, 2.61, 48.82], [-3.69, 0.19, 48.12], [-7.89, 2.95, 48.13], [-5.06, 2.56, 47.45], [-1.88, 2.08, 46.91], [-8.31, 1.7, 46.68], [-6.34, 1.18, 46.65], [-4.43, 2.99, 45.58], [-2.44, 3.49, 45.55], [-0.48, 0.26, 45.33], [-5.66, 0.79, 44.79], [-7.04, 2.01, 44.09], [-2.83, 1.13, 44.1], [0.01, 0.74, 43.42], [-5.23, 0.26, 42.89], [-3.25, 3.52, 42.65], [-1.28, 3.0, 42.62], [-7.78, 1.17, 41.55], [-5.79, 1.67, 41.52], [-3.82, 2.08, 41.3], [-0.6, 2.61, 40.76], [-1.97, 0.19, 40.07], [-6.17, 2.95, 40.08], [-3.34, 2.56, 39.39], [-0.16, 2.08, 38.86], [-6.59, 1.7, 38.62], [-4.62, 1.18, 38.59], [-2.69, 3.0, 37.54], [-0.71, 3.5, 37.5], [-7.16, 0.29, 37.25], [-3.97, 0.75, 36.73], [-5.31, 2.04, 36.08], [-1.1, 1.09, 36.0], [-6.74, 0.9, 35.38], [-3.47, 0.25, 34.82], [-1.47, 3.44, 34.63], [-7.95, 3.09, 34.37], [-6.0, 1.34, 33.49], [-3.96, 1.66, 33.43], [-2.0, 2.15, 33.13], [-2.48, 7.1, 31.38], [-4.41, 2.88, 31.93], [-6.04, 3.91, 56.25], [-6.21, 5.71, 55.56], [-3.71, 5.81, 54.91], [-1.69, 5.55, 54.64], [-8.12, 4.98, 54.71], [-6.13, 6.72, 53.64], [-4.19, 7.19, 53.56], [-2.19, 3.86, 53.42], [-7.42, 4.46, 52.9], [-0.41, 5.66, 52.17], [-4.54, 4.84, 52.09], [-1.73, 4.38, 51.49], [-6.94, 3.92, 50.97], [-4.97, 7.16, 50.7], [-3.0, 6.64, 50.68], [-1.09, 4.81, 49.61], [-7.51, 5.31, 49.57], [-5.54, 5.72, 49.36], [-2.32, 6.25, 48.82], [-3.69, 3.83, 48.12], [-7.89, 6.59, 48.13], [-5.06, 6.2, 47.45], [-1.88, 5.72, 46.91], [-8.31, 5.34, 46.68], [-6.34, 4.82, 46.65], [-4.43, 6.63, 45.58], [-2.44, 7.13, 45.55], [-0.48, 3.9, 45.33], [-5.66, 4.43, 44.79], [-7.04, 5.65, 44.09], [-2.83, 4.77, 44.1], [0.01, 4.38, 43.42], [-5.23, 3.9, 42.89], [-3.25, 7.16, 42.65], [-1.28, 6.64, 42.62], [-7.78, 4.81, 41.55], [-5.79, 5.31, 41.52], [-3.82, 5.72, 41.3], [-0.6, 6.25, 40.76], [-1.97, 3.83, 40.07], [-6.17, 6.59, 40.08], [-3.34, 6.2, 39.39], [-0.16, 5.72, 38.86], [-6.59, 5.34, 38.62], [-4.62, 4.82, 38.59], [-2.7, 6.64, 37.52], [-0.72, 7.13, 37.48], [-7.16, 3.92, 37.25], [-3.96, 4.37, 36.74], [-5.32, 5.58, 36.0], [-1.08, 4.75, 36.04], [-6.71, 4.36, 35.33], [-3.43, 3.82, 34.86], [-1.5, 7.1, 34.55], [-7.91, 6.8, 34.39], [-5.99, 4.67, 33.47], [-3.97, 5.21, 33.52], [-2.08, 5.78, 33.08], [-6.39, 6.66, 32.99], [-4.57, 6.51, 32.14]], "largest_force_eV_per_A": 0.069}, "notes_on_the_results": {"warnings": ["The slab of PbS carries a field, by which its levels are put 0.15 eV higher at the interface than in its middle. The values are less sure for that.", "PbS's bare levels, and so the dipole, are those of its partly filled plane, and may be far from a real surface's. So may the line-up, where the crystals hardly bond.", "Spin–orbit coupling may close or invert PbS's gap, so its edges may be out by a few tenths of an eV.", "The slab of Ag₂O₃ carries a field, by which its levels are put 0.33 eV lower at the interface than in its middle. The values are less sure for that.", "Alone, the slab of Ag₂O₃ has states deep in its gap, as a face that isn't fully reconstructed does. Its bare levels, the dipole and the work may therefore be far from a real surface's, and so may the line-up where the crystals hardly bond.", "In r²SCAN's narrower gaps the two crystals' bands overlap, so charge that passes between them may make the offsets too small.", "The joined cell has rearranged, moving an atom of Ag in Ag₂O₃ by 4.7 Å, and another search could end elsewhere.", "The comparison with measurements had no search of the whole zone, and took every spin–orbit shift from r²SCAN, so it doesn't test how the edges of PbS are found here."]}, "run_times": ["structure search with the learned potential PET-MAD and D3 (176 atoms): 665 s on 16 vCPUs (AMD EPYC).", "r²SCAN+rVV10 potentials and edges of a bulk crystal in our DFT code, 2 runs (2 to 10 atoms): 5 to 10 s each on 16 vCPUs (AMD EPYC, Intel Xeon).", "HSE06 band edges of a bulk crystal in our DFT code, 2 runs (2 to 10 atoms): 8 to 29 s each on 16 vCPUs (AMD EPYC, Intel Xeon).", "r²SCAN+rVV10 relaxation of a slab in our DFT code, 3 runs (56 to 176 atoms): 39 to 701 s each on 16 vCPUs (Intel Xeon).", "r²SCAN+rVV10 single point of a slab in our DFT code (176 atoms): 321 s on 60 vCPUs (Intel Xeon).", "r²SCAN+rVV10 single point of a slab in our DFT code, 2 runs (56 to 120 atoms): 76 to 231 s each on 16 vCPUs (Intel Xeon).", "HSE06 band edges of PbS, at listed points and over the zone, in our DFT code (2 atoms): 9 s on 16 vCPUs (AMD EPYC).", "HSE06 band edges of PbS over the zone, without and with spin–orbit coupling, each started from r²SCAN, in our DFT code (2 atoms): 54 s on 16 vCPUs (Intel Xeon).", "HSE06 band edges of Ag₂O₃, at listed points and over the zone, in our DFT code (10 atoms): 22 s on 16 vCPUs (AMD EPYC)."]}